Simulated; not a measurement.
{"title": "Diffusion of Rh through NbB₂, as an interstitial", "series": ["Guests in NbB₂, between the sites", "Rh in conducting borides, oxides and phosphides, between the sites"], "method": "Plane-wave PAW DFT in our DFT code, in a neutral periodic cell of the ideal crystal, of fixed size, at 0 K, with no zero-point energy or spin–orbit coupling. The learned potentials PET-MAD-S 1.6 and PET-OMat-S 1.0 proposed starting structures, and give none of the values. r²SCAN relaxed them with quicker settings: a 2×2×2 k-mesh, a smearing of 0.2 eV, coarser grids, larger cores for a host's late metals, and plane waves that fade out around 390 eV. r²SCAN's energies are single points at those structures, on a 6×6×5 mesh (interpolated from a coarser one) with that cutoff at 450 eV and a search for lower electronic and magnetic states, and are extrapolated from a smearing of 0.1 eV to none. PBEsol, RPBE and optB86b-vdW gave single points on the coarse mesh, with spin only where r²SCAN has moments and with those structures stretched to each one's own lattice, and take r²SCAN's correction for the mesh.", "search": "As the barrier was high, each potential led a search of its own. In the one that is kept, the potential found 14 forms and tried 65 paths between them. Over both, r²SCAN made 78 relaxations, screened the saddles that could matter by single points, and made 71 climbing-image elastic bands, from bent starts. No saddle's vibrations were calculated. The search lets the guest push out a host atom that stays near, but adds no other defect to the ideal crystal. This is diffusion through the perfect lattice, while in a real film grain boundaries are often much faster.", "definitions": "The migration barrier is the highest saddle of the lowest path found on which the guest can travel without end, over the defect's lowest form. The highest saddle over the guest's own element is the solution energy plus the barrier. The guest comes from face-centred cubic Rh. A relaxation volume is by how much the defect would swell the crystal at a fixed shape (which the bulk modulus also assumes), and directions are on the conventional cell's three axes.", "known_errors": "Interstitials' barriers in compounds haven't been checked against measurements. In tests, a final mesh 1.6 times as dense moved 9 barriers by 0.01 eV on average (0.4% of their size, and 0.03 eV at most), and 21 vacancies' formation energies by 0.03 eV on average (1.4% of their size, and 0.13 eV at most). Cells of twice the size moved 14 barriers by 0.09 eV on average (3.0% of their size, and 0.39 eV at most), and 12 vacancies' formation energies by 0.07 eV on average (2.3% of their size, and 0.29 eV at most). VASP in our DFT code's place moved 7 barriers by 0.01 eV on average (0.3% of their size, and 0.02 eV at most), and 4 vacancies' formation energies by 0.01 eV on average (0.3% of their size, and 0.02 eV at most). The search can miss a lower path or form. Of 53 routes that a test searched again, twice as hard and with other potentials, 4 ended with a saddle or a resting form over 0.1 eV lower, and 2 with one that much higher, by up to 23% of the barrier. ", "host": {"name": "NbB₂", "structure": "AlB₂ type", "space_group": "P6/mmm (191)", "r²SCAN lattice constants, Å": [3.102, 3.102, 3.324], "r²SCAN bulk modulus, GPa": 297, "supercell": "192 sites, at least 12.41 Å from their images", "formation energy, eV per atom": {"r²SCAN": -0.75, "PBEsol": -0.79, "RPBE": -0.71, "optB86b-vdW": -0.74}, "r²SCAN mean Bader charges, e": {"Nb": 1.42, "B": -0.71}}, "values": {"migration barrier, eV": {"r²SCAN": 3.52, "PBEsol": 3.46, "RPBE": 3.42, "optB86b-vdW": 3.38}, "solution energy, eV": {"r²SCAN": 5.87, "PBEsol": 6.15, "RPBE": 5.79, "optB86b-vdW": 5.93}, "highest saddle over the guest's own element, eV": {"r²SCAN": 9.39, "PBEsol": 9.62, "RPBE": 9.21, "optB86b-vdW": 9.31}, "directions": "That barrier is for travel within the (0 0 1) plane or any equivalent.", "migration barrier in all three dimensions (an upper bound), eV": {"r²SCAN": 3.76, "PBEsol": 3.65, "RPBE": 3.6, "optB86b-vdW": 3.61}, "with the guest never resting on a host atom's site": {"lowest such form over the lowest of all, eV": {"r²SCAN": 3.44, "PBEsol": 3.34, "RPBE": 3.32, "optB86b-vdW": 3.29}, "migration barrier from that form, eV": {"r²SCAN": 0.14, "PBEsol": 0.17, "RPBE": 0.16, "optB86b-vdW": 0.15}}, "agreement": "r²SCAN, PBEsol, RPBE and optB86b-vdW put the migration barrier from 3.38 to 3.52 eV, a spread of 4% of r²SCAN's value."}, "rates": {"about": "Each is log₁₀ of a rate in s⁻¹, as ν exp(−E/kT) with that functional's energy. ν is 3.1 THz, the frequency in a sine-shaped well of the limiting hop's r²SCAN height, length and mass. That leaves out the entropy and the number of equivalent hops, which can add two or more decades, and an error of 0.1 eV is 0.75 decades at 400 °C.", "one interstitial's passages over the highest saddle": {"100 °C": {"r²SCAN": -35.1, "PBEsol": -34.3, "RPBE": -33.7, "optB86b-vdW": -33.1}, "400 °C": {"r²SCAN": -13.9, "PBEsol": -13.5, "RPBE": -13.1, "optB86b-vdW": -12.8}, "800 °C": {"r²SCAN": -4.1, "PBEsol": -3.8, "RPBE": -3.6, "optB86b-vdW": -3.4}}}, "the lowest form, in r²SCAN": {"form": "The guest is on a site of B, 0.04 Å from its centre. Empty or shared site: B (1.7 Å from the guest). An atom of B (2.0 Å from the guest) lies off the sites, 1.55 Å from an atom of B. An atom of B (2.0 Å from the guest) lies off the sites, 1.55 Å from an atom of B.", "guest's nearest atoms' distances, Å": {"B": [1.99, 1.99, 2.04, 2.04]}, "guest's moment, μB": 0.0, "relaxation volume, Å³": 23.0, "atoms around the guest (x y z from it, Å)": "B 1.70 1.04 0.00; B -1.70 1.04 0.00; B 0.00 -1.89 0.77; B 0.00 -1.89 -0.77; Nb 0.00 1.92 1.80; Nb 0.00 1.92 -1.80; Nb 1.65 -0.87 1.87; Nb -1.65 -0.87 1.87; Nb 1.65 -0.87 -1.87; Nb -1.65 -0.87 -1.87; B 1.44 -2.62 0.00; B -1.44 -2.62 0.00; B -3.11 0.05 0.00; B 3.11 0.05 0.00; B 1.57 2.76 0.00; B -1.57 2.76 0.00; B 0.00 0.05 3.36; B 0.00 0.05 -3.36"}, "the highest saddle, in r²SCAN": {"on a hop in which": "the guest moves 0.87 Å", "guest's nearest atoms' distances, Å": {"B": [2.09, 2.09, 2.09, 2.09], "Nb": [2.12, 2.28]}, "guest's Bader charge, e": -0.68, "guest's Bader volume, Å³": 13.1, "guest's moment, μB": 0.0, "relaxation volume, Å³": 24.8, "atoms around the guest (x y z from it, Å)": "B -0.70 0.66 1.85; B -0.70 0.66 -1.85; B 0.93 -0.28 1.85; B 0.93 -0.28 -1.85; Nb -1.06 -1.84 0.00; Nb 1.14 1.97 0.00; Nb 2.46 -1.18 0.00; Nb -2.26 1.54 0.00; B -2.24 -0.31 1.72; B 0.86 -2.09 1.72; B -2.24 -0.31 -1.72; B 0.86 -2.09 -1.72; B -0.66 2.45 1.72; B 2.45 0.65 1.72; B -0.66 2.45 -1.72; B 2.45 0.65 -1.72"}, "path": {"about": "Energies here are r²SCAN's with the quicker settings, over form A, which is the lowest with the final ones. These hops can be repeated without end, and each round advances the guest by 1.55 Å along [0 1 0] on average.", "forms": {"A": {"energy, eV": 0.0, "form": "The guest is on a site of B, 0.04 Å from its centre. Empty or shared site: B (1.7 Å from the guest). An atom of B (2.0 Å from the guest) lies off the sites, 1.55 Å from an atom of B. An atom of B (2.0 Å from the guest) lies off the sites, 1.55 Å from an atom of B."}, "B": {"energy, eV": 3.42, "form": "The guest lies off the sites, 1.52 Å from the nearest."}, "C": {"energy, eV": 3.48, "form": "The guest lies off the sites, 1.36 Å from the nearest. Empty or shared site: Nb (1.4 Å from the guest). An atom of Nb lies off the sites, 2.12 Å from the guest."}}, "hops": [{"from": "B", "to": "C", "in which": "the guest moves 0.87 Å", "top, eV": 3.57}, {"from": "C", "to": "B", "in which": "the guest moves 0.87 Å", "top, eV": 3.57}, {"from": "B", "to": "B", "in which": "the guest moves 0.47 Å", "top, eV": 3.46}]}, "notes_on_the_results": {"doubts": ["In r²SCAN this ideal crystal would gain by forming vacancies at any chemical potentials, so a real one probably differs from it, and nothing is given for an equilibrium."]}, "run_times": ["r²SCAN relaxation of the perfect supercell, in our DFT code (192 atoms): 84 s on 16 vCPUs (AMD EPYC).", "r²SCAN single points at the full cutoff, on the fine mesh with a search for lower electronic states, and on the coarse mesh, in our DFT code (192 atoms): 915 s on 16 vCPUs (AMD EPYC).", "single points in PBEsol, RPBE, optB86b-vdW, in our DFT code (192 atoms): 191 s on 8 vCPUs (AMD EPYC).", "relaxations of a reference crystal or molecule in each functional, in our DFT code, 8 runs (1 to 36 atoms): 4 to 37 s each on 8 vCPUs (AMD EPYC).", "a search for forms and paths with the learned potential PET-OMat-S 1.0, which only proposes structures (193 atoms): 4,444 s on 8 vCPUs (AMD EPYC).", "a stretch of the search for the lowest path, which is many r²SCAN relaxations and elastic bands, in our DFT code, 2 runs (193 atoms): 850 to 1,483 s each on one H100.", "a search for forms and paths with the learned potential PET-MAD-S 1.6, which only proposes structures (193 atoms): 8,028 s on 8 vCPUs (AMD EPYC).", "r²SCAN single points at the full cutoff, on the fine mesh with a search for lower electronic states, and on the coarse mesh, in our DFT code, 6 runs (193 atoms): 35 to 41 s each on one H100.", "single points in PBEsol, RPBE, optB86b-vdW, in our DFT code (193 atoms): 41 s on one H100."]}